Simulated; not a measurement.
{"material": "amorphous Si₅₆La₃₀Al₁₄ oxide", "family": "silicate, aluminate and oxynitride glasses", "design": {"Al": 14, "Mg": 0, "Sr": 0, "La": 30, "Y": 0, "Sc": 0, "Ta": 0, "Ti": 0, "nitrogen": 0}, "nominal_atomic_percent": {"Si": 20.14, "La": 10.79, "Al": 5.04, "O": 64.03}, "method": "One small cell of this glass, which a learned potential quenched from the melt. r²SCAN in the DFT code relaxed the atoms without spin, in a cell whose volume the potential had set, and HSE06 was run on the result. A gap lies between a cell's highest filled and lowest empty levels at Γ, so tail and defect states count. The formation energy is from the elements' crystals and O₂ and N₂ molecules, with no correction. The quench is many orders of magnitude faster than any real melt's, and the glass has no hydrogen or pores, so a deposited film may be denser or lighter. This composition may crystallise or unmix when it is really melted.", "check_against_measurements": "None of these values has been checked against measurements.", "atoms_in_the_cell": {"Al": 4, "La": 10, "O": 53, "Si": 16}, "shows_crystalline_order": false, "formation_energy_ev_per_atom": -3.227, "r2scan_gap_ev": 4.368, "hse06_gap_ev": 5.494, "relaxation": {"converged": true, "steps": 13, "energy_change_ev": -0.164, "largest_force_left_ev_per_angstrom": 0.033}, "structure_from_the_learned_potential": {"cubic_cell_side_angstrom": 10.708, "positions_angstrom": {"Al": [[8.351, 5.989, 2.56], [3.012, 5.748, 4.343], [7.62, 10.597, 6.778], [7.784, 8.527, 4.277]], "La": [[9.736, 6.295, 6.115], [5.971, 4.569, 0.578], [4.828, 7.97, 6.182], [3.661, 2.189, 3.306], [3.115, 3.981, 7.111], [0.78, 8.255, 3.196], [10.126, 2.458, 1.017], [9.412, 9.824, 9.847], [9.225, 2.498, 7.196], [6.503, 0.415, 1.175]], "O": [[2.447, 8.78, 7.395], [10.344, 6.003, 9.562], [1.359, 6.234, 0.806], [6.117, 9.84, 7.497], [1.601, 6.421, 3.674], [6.766, 1.617, 6.924], [4.555, 2.563, 5.5], [8.31, 4.712, 7.265], [10.632, 8.732, 8.145], [10.284, 8.127, 0.702], [4.927, 0.193, 9.706], [2.581, 6.958, 9.33], [4.549, 8.487, 8.895], [0.511, 0.372, 0.463], [7.886, 4.3, 2.668], [3.585, 2.327, 8.639], [5.74, 4.07, 7.16], [6.668, 5.244, 9.312], [9.521, 5.698, 1.317], [3.882, 5.347, 0.379], [8.829, 7.145, 3.816], [0.48, 4.637, 7.373], [2.36, 0.73, 4.346], [7.122, 3.3, 5.018], [6.928, 9.39, 10.074], [6.732, 6.538, 1.984], [1.847, 4.534, 9.582], [2.298, 9.593, 9.893], [5.266, 2.393, 0.121], [6.135, 7.928, 4.075], [8.6, 0.818, 5.49], [6.049, 2.473, 2.712], [0.88, 2.951, 2.811], [8.103, 9.973, 3.251], [4.662, 0.044, 2.739], [8.759, 0.39, 8.067], [6.498, 6.607, 6.961], [0.48, 2.296, 5.372], [0.845, 10.673, 6.443], [2.431, 9.708, 1.797], [2.998, 1.187, 0.369], [4.503, 5.906, 3.353], [8.494, 1.017, 0.483], [10.26, 4.595, 4.666], [10.195, 3.284, 9.436], [4.68, 8.249, 1.913], [10.546, 0.121, 3.908], [7.965, 9.049, 5.89], [2.324, 4.044, 4.646], [3.527, 6.037, 6.002], [0.458, 8.188, 5.618], [3.302, 8.733, 4.103], [8.584, 1.876, 3.178]], "Si": [[5.732, 9.644, 9.038], [2.504, 5.779, 10.457], [0.744, 3.603, 4.288], [7.373, 3.008, 3.448], [0.935, 0.743, 5.025], [6.819, 5.238, 7.72], [3.799, 9.395, 2.741], [2.024, 10.579, 0.444], [0.3, 4.612, 8.979], [4.153, 1.628, 9.941], [5.449, 7.116, 2.823], [8.928, 0.466, 3.979], [0.855, 9.087, 6.906], [10.502, 6.573, 0.399], [2.916, 8.47, 8.937], [6.009, 2.783, 6.148]]}}, "structure_relaxed_by_dft": {"cubic_cell_side_angstrom": 10.708, "positions_angstrom": {"Al": [[8.342, 5.989, 2.538], [3.068, 5.838, 4.351], [7.539, 10.649, 6.765], [7.745, 8.552, 4.197]], "La": [[9.722, 6.229, 6.165], [5.931, 4.551, 0.607], [5.188, 7.987, 6.237], [3.697, 2.205, 3.309], [3.199, 4.066, 7.087], [0.781, 8.192, 3.177], [10.186, 2.423, 0.997], [9.317, 9.783, 9.835], [9.365, 2.394, 7.194], [6.481, 0.431, 1.218]], "O": [[2.384, 8.746, 7.354], [10.32, 5.935, 9.59], [1.36, 6.408, 0.799], [6.08, 9.921, 7.594], [1.577, 6.36, 3.693], [6.765, 1.637, 6.893], [4.613, 2.654, 5.466], [8.426, 4.55, 7.383], [10.543, 8.71, 8.097], [10.084, 8.078, 0.682], [4.869, 0.26, 9.802], [2.588, 6.908, 9.255], [4.504, 8.532, 8.895], [0.38, 0.244, 0.455], [7.829, 4.308, 2.637], [3.637, 2.437, 8.694], [5.817, 4.111, 7.144], [6.718, 5.153, 9.365], [9.598, 5.615, 1.386], [3.886, 5.444, 0.41], [8.789, 7.147, 3.818], [0.618, 4.677, 7.42], [2.433, 0.727, 4.384], [7.216, 3.331, 5.022], [6.852, 9.428, 10.142], [6.734, 6.557, 1.904], [1.834, 4.524, 9.737], [2.209, 9.523, 9.862], [5.011, 2.402, 0.38], [6.099, 7.946, 3.972], [8.637, 0.737, 5.476], [6.119, 2.383, 2.786], [0.958, 2.988, 2.832], [8.183, 9.992, 3.214], [4.577, 0.046, 2.701], [8.734, 0.359, 8.037], [6.843, 6.567, 7.018], [0.55, 2.301, 5.386], [0.8, 10.647, 6.407], [2.366, 9.683, 1.744], [2.762, 1.19, 0.263], [4.492, 5.915, 3.25], [8.449, 1.133, 0.451], [10.27, 4.561, 4.705], [10.285, 3.216, 9.407], [4.669, 8.282, 1.834], [10.615, 0.16, 3.876], [7.567, 9.097, 5.81], [2.366, 4.1, 4.699], [3.713, 6.098, 5.976], [0.373, 8.162, 5.594], [3.205, 8.651, 3.989], [8.687, 1.916, 3.194]], "Si": [[5.649, 9.709, 9.115], [2.498, 5.833, 10.489], [0.803, 3.629, 4.307], [7.435, 2.999, 3.46], [0.993, 0.751, 5.013], [6.963, 5.152, 7.784], [3.738, 9.378, 2.678], [1.915, 10.515, 0.398], [0.349, 4.582, 9.01], [4.036, 1.674, 10.017], [5.429, 7.128, 2.722], [9.001, 0.482, 3.961], [0.797, 9.056, 6.875], [10.465, 6.556, 0.402], [2.872, 8.442, 8.876], [6.071, 2.839, 6.12]]}}, "run_times": ["a learned potential's quench at 7 K/ps in LAMMPS, 4 melts to a run, 4 runs (398 to 403 atoms): 3,530 to 3,688 s each on 4 vCPUs (AMD EPYC).", "a learned potential's quench of 6 small cells in LAMMPS (78 atoms): 297 s on 4 vCPUs (AMD EPYC).", "r²SCAN relaxation, 6 runs (78 to 83 atoms): 19 to 92 s each on 16 vCPUs (AMD EPYC, Intel Xeon).", "r²SCAN single point, 6 runs (78 to 83 atoms): 6 to 11 s each on 16 vCPUs (AMD EPYC, Intel Xeon).", "HSE06 single point, 6 runs (78 to 83 atoms): 13 to 23 s each on 16 vCPUs (AMD EPYC, Intel Xeon)."]}